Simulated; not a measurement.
{"series": "Wet etching of Si(OH)₃–NHSiH₃ by OH⁻", "what_changes": "the number of explicit waters", "about": "These values are gathered from the members' own records, and the series may have further members that aren't given here. A pair of members is compared in the methods that have both. The methods disagree on it if two put it in opposite orders, each by more than any stated margin, and it's otherwise too close to tell if one is within that margin. Signs are counted likewise. A percentage is null where the mean size is within the margin. Agreement between methods doesn't show that they're right.", "quantities": [{"quantity": "the free-energy barrier at 25 °C, in kJ/mol, as the largest rise from the separate reactants, their complex or an intermediate", "methods_and_checks": ["Each cluster is a free molecule, whose name gives the bond that breaks after a dash, or as atoms 1 and 2 of its SMILES, and one step's rate isn't a film's etch rate. The functionals' values are def2-TZVPD single points by PySCF 2.15.1, in SMD water unless another continuum is named, on B3LYP-D4's structures, which a learned potential proposed, and with B3LYP-D4's vibrations. Any CCSD(T) is Psi4 1.11's DLPNO, with MP2's correction to the basis limit and ωB97M-V's solvation. The separate reactants are the cluster alone, and the etchant with its waters, each at 1 mol/L but for water, which is pure. Every method's barrier is along the path whose top is the lowest found by ωB97M-V, though it may start from a minimum beside that path, and every method's highest free energy is on that same path, which needn't be the lowest by the other methods. These calculations missed their check against measurements. ωB97M-V's barriers are 13 kJ/mol (17%) off on average for molecules in water, and order 49 of 53 clearly different pairs rightly, but its differences are about as far off as the measured ones are large. Against films' etch rates it's 27 kJ/mol (30%) off for Si, Ge and their compounds, and 44 (54%) too low for metals' oxides. It orders only 24 of 35 clear pairs of films rightly, and wrongly makes nitride faster than silica in dilute HF, and Ge slower than Si in H₂O₂.", {"for": ["no further water molecules", "1 further water molecule"], "about": "The continuum alone hydrates a small ion too weakly, so with few waters the separate reactants lie too high, by tens of kJ/mol where there are none, and the levels above them are too low. The barrier can still be much higher, with so little water to carry a proton or hydrate the group that leaves."}, "Water's own path also runs in such a bath, so a barrier above water's doesn't mean that this etchant slows the step."], "members": [{"member": "no further water molecules", "note": "Associative.", "ωB97M-V": 70.1, "PBE0-D3(BJ)": 71.5, "r²SCAN-D4": 69.0, "LC-ωPBE-D3(BJ)": 78.4, "CCSD(T)": 71.1, "ωB97M-V in C-PCM": 59.2}, {"member": "1 further water molecule", "note": "Associative.", "ωB97M-V": 51.4, "PBE0-D3(BJ)": 54.6, "r²SCAN-D4": 51.4, "LC-ωPBE-D3(BJ)": 52.3, "CCSD(T)": 54.6, "ωB97M-V in C-PCM": 53.1}, {"member": "2 further water molecules", "note": "Associative. Its record lists a doubt.", "ωB97M-V": 53.4, "PBE0-D3(BJ)": 56.3, "r²SCAN-D4": 51.1, "LC-ωPBE-D3(BJ)": 53.1, "CCSD(T)": 56.9, "ωB97M-V in C-PCM": 53.7}, {"member": "3 further water molecules", "note": "Associative.", "ωB97M-V": 56.9, "PBE0-D3(BJ)": 59.8, "r²SCAN-D4": 52.4, "LC-ωPBE-D3(BJ)": 55.4, "CCSD(T)": 60.0, "ωB97M-V in C-PCM": 58.8}, {"member": "4 further water molecules", "note": "Associative.", "ωB97M-V": 61.5, "PBE0-D3(BJ)": 64.4, "r²SCAN-D4": 59.4, "LC-ωPBE-D3(BJ)": 61.5, "ωB97M-V in C-PCM": 61.0}, {"member": "6 further water molecules", "note": "Associative.", "ωB97M-V": 63.6, "PBE0-D3(BJ)": 65.3, "r²SCAN-D4": 62.1, "LC-ωPBE-D3(BJ)": 62.5, "ωB97M-V in C-PCM": 63.5}], "agreement": {"margin": 4.0, "all methods": {"on_each_member's_sign": {"agree": 6, "disagree": 0}, "on_each_pair's_order": {"agree": 7, "disagree": 1, "too_close_to_tell": 7}}, "PBE0-D3(BJ) against ωB97M-V": {"on_each_member's_sign": {"agree": 6, "disagree": 0}, "on_each_pair's_order": {"agree": 12, "disagree": 0, "too_close_to_tell": 3}, "mean_difference": 2.5, "mean_absolute_difference_as_percent_of_the_mean_size": 4.2, "mean_absolute_difference_in_changes_between_members_as_percent_of_their_mean_size": 9.8}, "r²SCAN-D4 against ωB97M-V": {"on_each_member's_sign": {"agree": 6, "disagree": 0}, "on_each_pair's_order": {"agree": 11, "disagree": 0, "too_close_to_tell": 4}, "mean_difference": -1.92, "mean_absolute_difference_as_percent_of_the_mean_size": 3.2, "mean_absolute_difference_in_changes_between_members_as_percent_of_their_mean_size": 20.7}, "LC-ωPBE-D3(BJ) against ωB97M-V": {"on_each_member's_sign": {"agree": 6, "disagree": 0}, "on_each_pair's_order": {"agree": 11, "disagree": 0, "too_close_to_tell": 4}, "mean_difference": 1.05, "mean_absolute_difference_as_percent_of_the_mean_size": 3.4, "mean_absolute_difference_in_changes_between_members_as_percent_of_their_mean_size": 43.0}, "ωB97M-V in C-PCM against ωB97M-V": {"on_each_member's_sign": {"agree": 6, "disagree": 0}, "on_each_pair's_order": {"agree": 8, "disagree": 1, "too_close_to_tell": 6}, "mean_difference": -1.27, "mean_absolute_difference_as_percent_of_the_mean_size": 4.3, "mean_absolute_difference_in_changes_between_members_as_percent_of_their_mean_size": 55.2}, "CCSD(T) against ωB97M-V": {"on_each_member's_sign": {"agree": 4, "disagree": 0}, "on_each_pair's_order": {"agree": 4, "disagree": 0, "too_close_to_tell": 2}, "mean_difference": 2.7, "mean_absolute_difference_as_percent_of_the_mean_size": 4.7, "mean_absolute_difference_in_changes_between_members_as_percent_of_their_mean_size": 12.8}}}, {"quantity": "the path's highest free energy above the separate reactants at 25 °C, in kJ/mol", "methods_and_checks": ["Each cluster is a free molecule, whose name gives the bond that breaks after a dash, or as atoms 1 and 2 of its SMILES, and one step's rate isn't a film's etch rate. The functionals' values are def2-TZVPD single points by PySCF 2.15.1, in SMD water unless another continuum is named, on B3LYP-D4's structures, which a learned potential proposed, and with B3LYP-D4's vibrations. Any CCSD(T) is Psi4 1.11's DLPNO, with MP2's correction to the basis limit and ωB97M-V's solvation. The separate reactants are the cluster alone, and the etchant with its waters, each at 1 mol/L but for water, which is pure. Every method's barrier is along the path whose top is the lowest found by ωB97M-V, though it may start from a minimum beside that path, and every method's highest free energy is on that same path, which needn't be the lowest by the other methods. These calculations missed their check against measurements. ωB97M-V's barriers are 13 kJ/mol (17%) off on average for molecules in water, and order 49 of 53 clearly different pairs rightly, but its differences are about as far off as the measured ones are large. Against films' etch rates it's 27 kJ/mol (30%) off for Si, Ge and their compounds, and 44 (54%) too low for metals' oxides. It orders only 24 of 35 clear pairs of films rightly, and wrongly makes nitride faster than silica in dilute HF, and Ge slower than Si in H₂O₂.", {"for": ["no further water molecules", "1 further water molecule"], "about": "The continuum alone hydrates a small ion too weakly, so with few waters the separate reactants lie too high, by tens of kJ/mol where there are none, and the levels above them are too low. The barrier can still be much higher, with so little water to carry a proton or hydrate the group that leaves."}, "Water's own path also runs in such a bath, so a barrier above water's doesn't mean that this etchant slows the step."], "members": [{"member": "no further water molecules", "ωB97M-V": 19.3, "PBE0-D3(BJ)": 16.8, "r²SCAN-D4": 10.1, "LC-ωPBE-D3(BJ)": 29.7, "CCSD(T)": 18.8, "ωB97M-V in C-PCM": -10.9}, {"member": "1 further water molecule", "ωB97M-V": 26.8, "PBE0-D3(BJ)": 27.5, "r²SCAN-D4": 20.8, "LC-ωPBE-D3(BJ)": 31.8, "CCSD(T)": 28.7, "ωB97M-V in C-PCM": 16.7}, {"member": "2 further water molecules", "ωB97M-V": 34.1, "PBE0-D3(BJ)": 34.6, "r²SCAN-D4": 27.6, "LC-ωPBE-D3(BJ)": 37.1, "CCSD(T)": 36.4, "ωB97M-V in C-PCM": 28.5}, {"member": "3 further water molecules", "ωB97M-V": 46.2, "PBE0-D3(BJ)": 45.8, "r²SCAN-D4": 35.6, "LC-ωPBE-D3(BJ)": 49.3, "CCSD(T)": 50.0, "ωB97M-V in C-PCM": 45.4}, {"member": "4 further water molecules", "ωB97M-V": 49.3, "PBE0-D3(BJ)": 46.6, "r²SCAN-D4": 41.7, "LC-ωPBE-D3(BJ)": 51.7, "ωB97M-V in C-PCM": 44.0}, {"member": "6 further water molecules", "ωB97M-V": 49.2, "PBE0-D3(BJ)": 46.8, "r²SCAN-D4": 40.8, "LC-ωPBE-D3(BJ)": 53.8, "ωB97M-V in C-PCM": 43.7}], "agreement": {"margin": 4.0, "all methods": {"on_each_member's_sign": {"agree": 5, "disagree": 1}, "on_each_pair's_order": {"agree": 11, "disagree": 0, "too_close_to_tell": 4}}, "PBE0-D3(BJ) against ωB97M-V": {"on_each_member's_sign": {"agree": 6, "disagree": 0}, "on_each_pair's_order": {"agree": 12, "disagree": 0, "too_close_to_tell": 3}, "mean_difference": -1.13, "mean_absolute_difference_as_percent_of_the_mean_size": 4.1, "mean_absolute_difference_in_changes_between_members_as_percent_of_their_mean_size": 12.2}, "r²SCAN-D4 against ωB97M-V": {"on_each_member's_sign": {"agree": 6, "disagree": 0}, "on_each_pair's_order": {"agree": 12, "disagree": 0, "too_close_to_tell": 3}, "mean_difference": -8.05, "mean_absolute_difference_as_percent_of_the_mean_size": 21.5, "mean_absolute_difference_in_changes_between_members_as_percent_of_their_mean_size": 13.9}, "LC-ωPBE-D3(BJ) against ωB97M-V": {"on_each_member's_sign": {"agree": 6, "disagree": 0}, "on_each_pair's_order": {"agree": 11, "disagree": 0, "too_close_to_tell": 4}, "mean_difference": 4.75, "mean_absolute_difference_as_percent_of_the_mean_size": 12.7, "mean_absolute_difference_in_changes_between_members_as_percent_of_their_mean_size": 20.7}, "ωB97M-V in C-PCM against ωB97M-V": {"on_each_member's_sign": {"agree": 5, "disagree": 1}, "on_each_pair's_order": {"agree": 12, "disagree": 0, "too_close_to_tell": 3}, "mean_difference": -9.58, "mean_absolute_difference_as_percent_of_the_mean_size": 25.6, "mean_absolute_difference_in_changes_between_members_as_percent_of_their_mean_size": 70.4}, "CCSD(T) against ωB97M-V": {"on_each_member's_sign": {"agree": 4, "disagree": 0}, "on_each_pair's_order": {"agree": 6, "disagree": 0}, "mean_difference": 1.87, "mean_absolute_difference_as_percent_of_the_mean_size": 6.7, "mean_absolute_difference_in_changes_between_members_as_percent_of_their_mean_size": 15.1}}}]}